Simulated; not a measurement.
{"material": "Cm B₄C(010) on Pnma ThS₂(100)", "family": "junctions of semiconductors and insulators", "design": {"substrate": "ThS2", "film": "B4C", "fit": 1}, "method": "One abrupt interface between two stoichiometric slabs in vacuum, at 0 K, with the film strained to the substrate. Indices are on the axes of each space group's standard setting. Each crystal was relaxed beforehand in r²SCAN+rVV10 in VASP. The learned potential PET-MAD ranked its faces and endings, and with D3 chose the arrangement, and but for magnetic metals and some other magnets set the film's thinning and inner displacements and each slab's far face, which DFT holds as they are. r²SCAN+rVV10 in our DFT code (PAW, 480 eV, dipole correction) relaxed up to 6 Å on each side of the interface, and the same atoms of each slab alone, for up to three pairs of endings. The values are those of the pair with the highest work of separation less the cost of its two cuts, which is the potential's less what the bare slabs gain in DFT. That pair's bare film is then compared, by its shape, with a table, made once beforehand, of the substrates that this library's calculations relaxed for the same cut of its face. Here the most like of them lies clearly above the lowest in a cell that tiles this one, of those with no more paired anions. So the film is also started from that lowest slab, strained to fit, and relaxed and run in the same way as the search's. It ends 0.12 J/m² lower, so the work of separation, the film's bare levels and the dipole are that film's. The field that carries the film's band edges to the interface in the joined cell is still fitted with the search's own film. Band edges are those of the unstrained bulk crystals in HSE06, plus any spin–orbit shift, lined up by the atoms' potentials in each slab's middle, and followed to the interface along any field there. The spin–orbit shifts of ThS₂ are from r²SCAN in VASP.", "check_against_measurements": {"summary": "The valence offsets were compared with published measurements on 103 pairs, whatever face was measured, and the conduction offsets on 40, many of them derived from measured gaps. They were 0.91 and 0.93 eV off (root mean square). Half of the valence offsets were within 0.38 eV, but 19 missed by over 1 eV, and the worst by 3.9 eV. Sorted afterwards, those with a face that is said to be made neutral by a partly filled plane, or with a warning of a field, did no better than predicting no change, and those with a gap of over 6 eV were about 1.2 eV off. The work and the dipole are unchecked. About a fifth of the library was added after this comparison: most of its magnets, ordered alloys and semimetals, every crystal of over 24 atoms, and those with Pr, Nd or a noble gas.", "properties": {"valence offset": {"bar": "missed, with a mean error in a change of 0.92 eV, against a bar of 0.35 and 1.76 for predicting no change", "least_change_taken_as_resolved": "0.95 eV"}, "conduction offset": {"bar": "missed, with a mean error in a change of 0.70 eV, against a bar of 0.35 and 1.42 for predicting no change", "least_change_taken_as_resolved": "0.95 eV"}}}, "warnings": ["B₄C is a small ordered cell, which stands for a crystal whose mixed atoms are usually disordered. Its gap and band edges may differ from a random one's by a few tenths of an eV.", "Real boron carbide's gap is much narrower than any ordered cell's.", "Nothing tests how far the two crystals would react in time, or whether this interface could be grown. Other faces, endings or oxygen contents can give very different values."], "caution": "Some of these results are doubtful; see the notes after them.", "substrate": {"formula": "ThS2", "space_group": "Pnma", "lattice_lengths_A": [7.269, 4.285, 8.624], "face": "(100)", "cells_in_the_ending": 1, "outer_planes_before_relaxing": "S, S at 1.2 Å, Th₂ at 2.0 Å, S at 2.8 Å", "on_the_relaxed_bare_face": "each element's outermost atom lies at a depth of 0.0 Å for S and 1.6 Å for Th", "hse06_gap_eV": 1.65, "r2scan_rvv10_gap_without_spin_orbit_coupling_eV": 1.3, "spin_orbit_coupling_included": true, "bare_ionisation_energy_eV": 6.94, "bare_electron_affinity_eV": 5.29}, "film": {"formula": "B4C", "space_group": "Cm", "lattice_lengths_A": [8.747, 5.592, 5.041], "face": "(010)", "cells_in_the_ending": 1, "outer_planes_before_relaxing": "B₂, B₂ at 0.5 Å, B₄C₃ at 1.4 Å, B₂ at 2.3 Å", "on_the_relaxed_bare_face": "each element's outermost atom lies at a depth of 0.0 Å for B and 1.3 Å for C", "note": "The lattice lengths are the unstrained crystal's, and the bare levels the strained film's.", "hse06_gap_eV": 3.78, "r2scan_rvv10_gap_without_spin_orbit_coupling_eV": 3.19, "spin_orbit_coupling_included": false, "bare_ionisation_energy_eV": 6.34, "bare_electron_affinity_eV": 2.56}, "fit": "2 cells of B₄C(010) on 2 of ThS₂(100), with [100] along [010], in 73.9 Å² and 264 atoms; the film is strained by +0.5% and −4.9% in the plane and +0.5% along its normal", "values": {"valence_offset_eV": 0.11, "conduction_offset_eV": 2.24, "work_of_separation_J_per_m2": 1.74, "shortest_distance_across_A": 1.87, "interface_dipole_eV": -0.5, "alignment": "between types I and II, as the two valence edges are nearly level"}, "standard_errors": {}, "definitions": {"valence_offset_eV": "The film's valence edge less the substrate's.", "conduction_offset_eV": "The film's conduction edge less the substrate's.", "work_of_separation_J_per_m2": "The energy to part the interface into two relaxed slabs, with the film still strained.", "shortest_distance_across_A": "The shortest distance between an atom of the substrate and one of the film.", "interface_dipole_eV": "How far joining raises the film's levels against the substrate's, from where a common vacuum level puts them."}, "search": ["the learned potential PET-MAD, with D3's dispersion, relaxed 32 placings of 2 pairs of endings, and has a work of separation of 2.22 J/m² for this one, against its own bare slabs", "ThS₂ ends, before relaxing and in one cell of its face, in S, S at 1.2 Å, Th₂ at 2.0 Å, S at 2.8 Å", "B₄C ends, before relaxing and in one cell of its face, in B₂, B₂ at 0.5 Å, B₄C₃ at 1.4 Å, B₂ at 2.3 Å"], "other_endings": null, "bonding": "shortest distance across 1.87 Å (B–S, the film's atom first); contacts within 1.17 times their covalent radii and 0.7 Å of both atoms' shortest: B–S 8.1 per nm² at 1.87–2.05 Å, C–Th 1.4 per nm² at 2.45 Å, B–Th 8.1 per nm² at 2.51–2.96 Å", "structure": {"cell_A": [[-8.571, 0.0, 0.0], [-4.285, -8.624, 0.0], [0.0, 0.0, 56.0]], "symbols": "S S Th Th S S S S Th Th S S S S Th Th S S S S Th Th S S S S Th Th S S S S Th Th S S S S Th Th S S S S Th Th S S S S Th Th S S S S Th Th S S S S Th Th S S S S Th Th S S S S Th Th S S S S Th Th S S B B B B B B B B C C C B B B B B B B B B B B B C C C B B B B B B B B B B B B C C C B B B B B B B B B B B B C C C B B B B B B B B B B B B C C C B B B B B B B B B B B B C C C B B B B B B B B B B B B C C C B B B B B B B B B B B B C C C B B B B B B B B B B B B C C C B B B B B B B B B B B B C C C B B B B B B B B B B B B C C C B B B B B B B B B B B B C C C B B B B", "substrate_atoms": 84, "positions_from_the_learned_potential_A": [[-7.5, -1.74, 6.75], [-5.36, -4.4, 7.27], [-7.5, -5.21, 8.68], [-5.36, -1.4, 8.35], [-7.5, -7.95, 8.94], [-7.5, -2.85, 10.12], [-5.36, -5.79, 10.63], [-5.36, -0.59, 11.18], [-7.5, -7.59, 12.01], [-5.36, -3.25, 12.17], [-7.5, -4.92, 12.87], [-7.5, -1.43, 13.68], [-5.36, -7.2, 14.1], [-5.36, -3.71, 14.9], [-7.5, -5.33, 15.7], [-5.36, -1.02, 15.71], [-7.5, -8.02, 16.51], [-7.5, -2.88, 17.31], [-5.36, -5.74, 17.73], [-5.36, -0.6, 18.54], [-7.5, -7.6, 19.33], [-5.36, -3.29, 19.34], [-7.5, -4.92, 20.14], [-7.5, -1.43, 20.95], [-5.36, -7.2, 21.37], [-5.36, -3.71, 22.17], [-7.5, -5.33, 22.97], [-5.36, -1.02, 22.98], [-7.5, -8.02, 23.77], [-7.5, -2.88, 24.58], [-5.36, -5.74, 25.0], [-5.36, -0.6, 25.81], [-7.49, -7.59, 26.5], [-5.34, -3.29, 26.56], [-7.51, -4.88, 27.28], [-7.54, -1.4, 28.39], [-5.34, -7.24, 28.77], [-5.33, -3.69, 29.44], [-7.46, -5.51, 29.98], [-5.26, -0.95, 29.91], [-6.94, -8.11, 31.47], [-4.2, -4.26, 32.24], [-3.21, -1.74, 6.75], [-9.64, -4.4, 7.27], [-3.22, -5.21, 8.68], [-1.07, -1.4, 8.35], [-11.78, -7.95, 8.94], [-3.22, -2.85, 10.12], [-9.64, -5.79, 10.63], [-1.07, -0.59, 11.18], [-11.78, -7.59, 12.01], [-9.64, -3.25, 12.17], [-3.21, -4.92, 12.87], [-3.21, -1.43, 13.68], [-9.64, -7.2, 14.1], [-9.64, -3.71, 14.9], [-3.21, -5.33, 15.7], [-1.07, -1.02, 15.71], [-11.78, -8.02, 16.51], [-3.21, -2.88, 17.31], [-9.64, -5.74, 17.73], [-1.07, -0.6, 18.54], [-11.78, -7.6, 19.33], [-9.64, -3.29, 19.34], [-3.21, -4.92, 20.14], [-3.21, -1.43, 20.95], [-9.64, -7.2, 21.37], [-9.64, -3.71, 22.17], [-3.21, -5.33, 22.97], [-1.07, -1.02, 22.98], [-11.78, -8.02, 23.77], [-3.21, -2.88, 24.58], [-9.64, -5.74, 25.0], [-1.07, -0.6, 25.81], [-11.8, -7.64, 26.52], [-9.65, -3.23, 26.63], [-3.19, -4.95, 27.27], [-3.19, -1.45, 28.15], [-9.59, -7.12, 28.63], [-9.73, -3.71, 29.51], [-3.29, -5.55, 29.94], [-9.28, -1.51, 31.1], [-11.86, -8.11, 31.5], [-9.65, -5.65, 31.73], [-0.78, -0.51, 49.25], [-5.16, -7.51, 49.24], [-12.36, -8.21, 48.72], [-6.43, -8.43, 48.71], [-8.4, -1.1, 47.95], [-4.32, -6.8, 47.9], [-6.1, -6.88, 47.95], [-6.2, -1.83, 48.22], [-1.55, -1.09, 47.88], [-4.92, -1.39, 47.84], [-7.48, -2.3, 47.85], [-6.58, -8.36, 46.99], [-12.22, -8.25, 46.99], [-5.04, -0.54, 46.56], [-7.32, -3.13, 46.56], [-5.19, -7.43, 46.48], [-0.76, -0.55, 46.47], [-5.81, -3.94, 46.01], [-10.83, -8.37, 46.0], [-6.32, -5.35, 45.11], [-6.45, -2.52, 45.11], [-8.19, -2.63, 45.12], [-1.92, -1.87, 45.05], [-5.86, -1.08, 45.1], [-9.17, -1.37, 45.11], [-5.41, -6.63, 45.11], [-10.85, -8.38, 44.21], [-5.8, -3.93, 44.2], [-0.75, -0.54, 43.74], [-5.19, -7.43, 43.73], [-7.34, -3.12, 43.69], [-5.04, -0.55, 43.67], [-12.22, -8.24, 43.21], [-6.56, -8.38, 43.2], [-8.45, -1.03, 42.3], [-4.32, -6.83, 42.31], [-6.07, -6.94, 42.3], [-6.22, -1.89, 42.3], [-1.56, -1.09, 42.3], [-4.9, -1.37, 42.3], [-7.56, -2.33, 42.3], [-6.56, -8.38, 41.41], [-12.22, -8.24, 41.4], [-5.04, -0.54, 40.93], [-7.33, -3.12, 40.92], [-5.19, -7.43, 40.88], [-0.75, -0.55, 40.86], [-5.8, -3.93, 40.41], [-10.85, -8.38, 40.39], [-6.31, -5.35, 39.5], [-6.47, -2.52, 39.5], [-8.21, -2.63, 39.49], [-1.94, -1.89, 39.49], [-5.84, -1.09, 39.5], [-9.19, -1.37, 39.49], [-5.42, -6.64, 39.5], [-10.85, -8.38, 38.6], [-5.8, -3.93, 38.59], [-0.75, -0.54, 38.12], [-5.19, -7.43, 38.12], [-7.34, -3.12, 38.07], [-5.04, -0.55, 38.06], [-12.22, -8.24, 37.6], [-6.56, -8.38, 37.59], [-8.47, -1.04, 36.67], [-4.31, -6.84, 36.68], [-6.05, -6.95, 36.67], [-6.23, -1.9, 36.75], [-1.56, -1.07, 36.66], [-4.9, -1.39, 36.7], [-7.58, -2.33, 36.65], [-6.52, -8.37, 35.77], [-12.24, -8.26, 35.79], [-5.06, -0.58, 35.34], [-7.37, -3.11, 35.27], [-5.13, -7.42, 35.21], [-0.74, -0.54, 35.16], [-5.82, -3.87, 34.82], [-10.87, -8.39, 34.85], [-6.23, -5.34, 33.96], [-6.53, -2.5, 33.8], [-8.29, -2.69, 33.74], [-1.96, -1.86, 33.7], [-5.91, -1.05, 33.86], [-9.2, -1.4, 33.76], [-5.15, -6.44, 34.0], [-10.79, -8.31, 33.05], [-5.86, -3.89, 33.02], [-7.36, -3.24, 32.31], [-5.08, -0.45, 32.49], [-2.92, -4.82, 49.25], [-3.02, -3.2, 49.24], [-10.22, -3.89, 48.72], [-4.29, -4.12, 48.71], [-10.55, -5.41, 47.95], [-2.18, -2.49, 47.9], [-3.96, -2.57, 47.95], [-8.34, -6.14, 48.22], [-3.69, -5.4, 47.88], [-7.06, -5.71, 47.84], [-9.62, -6.61, 47.85], [-4.43, -4.05, 46.99], [-10.07, -3.94, 46.99], [-7.19, -4.85, 46.56], [-9.46, -7.44, 46.56], [-3.05, -3.12, 46.48], [-2.9, -4.86, 46.47], [-7.95, -8.25, 46.01], [-8.69, -4.06, 46.0], [-4.18, -1.04, 45.11], [-8.6, -6.83, 45.11], [-10.34, -6.95, 45.12], [-4.06, -6.18, 45.05], [-8.0, -5.39, 45.1], [-11.31, -5.68, 45.11], [-3.27, -2.32, 45.11], [-8.7, -4.07, 44.21], [-7.94, -8.24, 44.2], [-2.89, -4.86, 43.74], [-3.05, -3.12, 43.73], [-9.48, -7.43, 43.69], [-7.18, -4.86, 43.67], [-10.08, -3.93, 43.21], [-4.42, -4.07, 43.2], [-10.59, -5.35, 42.3], [-2.18, -2.52, 42.31], [-3.93, -2.63, 42.3], [-8.37, -6.2, 42.3], [-3.7, -5.4, 42.3], [-7.04, -5.68, 42.3], [-9.71, -6.64, 42.3], [-4.42, -4.07, 41.41], [-10.08, -3.93, 41.4], [-7.18, -4.86, 40.93], [-9.48, -7.43, 40.92], [-3.05, -3.12, 40.88], [-2.89, -4.86, 40.86], [-7.94, -8.24, 40.41], [-8.7, -4.07, 40.39], [-4.16, -1.03, 39.5], [-8.61, -6.83, 39.5], [-10.35, -6.94, 39.49], [-4.08, -6.2, 39.49], [-7.98, -5.4, 39.5], [-11.33, -5.68, 39.49], [-3.28, -2.33, 39.5], [-8.7, -4.07, 38.6], [-7.94, -8.24, 38.59], [-2.89, -4.86, 38.12], [-3.05, -3.12, 38.12], [-9.48, -7.43, 38.07], [-7.18, -4.86, 38.06], [-10.08, -3.93, 37.6], [-4.42, -4.07, 37.59], [-10.6, -5.35, 36.72], [-2.17, -2.52, 36.67], [-3.91, -2.63, 36.69], [-8.35, -6.15, 36.78], [-3.72, -5.39, 36.71], [-7.02, -5.67, 36.69], [-9.69, -6.63, 36.72], [-4.43, -4.03, 35.8], [-10.09, -3.95, 35.77], [-7.18, -4.83, 35.35], [-9.45, -7.48, 35.41], [-3.05, -3.13, 35.24], [-2.92, -4.87, 35.31], [-7.92, -8.29, 34.84], [-8.72, -4.1, 34.76], [-4.19, -1.05, 33.85], [-8.55, -6.85, 34.06], [-10.37, -6.95, 34.07], [-4.01, -5.79, 33.27], [-7.9, -5.44, 33.99], [-11.37, -5.83, 34.14], [-3.26, -2.26, 33.95], [-8.62, -4.36, 32.96], [-7.99, -8.16, 33.05], [-9.44, -7.27, 32.68], [-7.08, -4.96, 32.53]], "relaxed_positions_A": [[-7.5, -1.74, 6.75], [-5.36, -4.4, 7.27], [-7.5, -5.21, 8.68], [-5.36, -1.4, 8.35], [-7.5, -7.95, 8.94], [-7.5, -2.85, 10.12], [-5.36, -5.79, 10.63], [-5.36, -0.59, 11.18], [-7.5, -7.59, 12.01], [-5.36, -3.25, 12.17], [-7.5, -4.92, 12.87], [-7.5, -1.43, 13.68], [-5.36, -7.2, 14.1], [-5.36, -3.71, 14.9], [-7.5, -5.33, 15.7], [-5.36, -1.02, 15.71], [-7.5, -8.02, 16.51], [-7.5, -2.88, 17.31], [-5.36, -5.74, 17.73], [-5.36, -0.6, 18.54], [-7.5, -7.6, 19.33], [-5.36, -3.29, 19.34], [-7.5, -4.92, 20.14], [-7.5, -1.43, 20.95], [-5.36, -7.2, 21.37], [-5.36, -3.71, 22.17], [-7.5, -5.33, 22.97], [-5.36, -1.02, 22.98], [-7.5, -8.02, 23.77], [-7.5, -2.88, 24.58], [-5.36, -5.74, 25.0], [-5.36, -0.6, 25.81], [-7.48, -7.6, 26.57], [-5.35, -3.27, 26.62], [-7.51, -4.91, 27.42], [-7.44, -1.5, 28.21], [-5.32, -7.22, 28.74], [-5.27, -3.73, 29.49], [-7.4, -5.5, 30.27], [-5.26, -1.04, 30.04], [-7.05, -8.35, 31.58], [-4.42, -4.72, 32.24], [-3.21, -1.74, 6.75], [-9.64, -4.4, 7.27], [-3.22, -5.21, 8.68], [-1.07, -1.4, 8.35], [-11.78, -7.95, 8.94], [-3.22, -2.85, 10.12], [-9.64, -5.79, 10.63], [-1.07, -0.59, 11.18], [-11.78, -7.59, 12.01], [-9.64, -3.25, 12.17], [-3.21, -4.92, 12.87], [-3.21, -1.43, 13.68], [-9.64, -7.2, 14.1], [-9.64, -3.71, 14.9], [-3.21, -5.33, 15.7], [-1.07, -1.02, 15.71], [-11.78, -8.02, 16.51], [-3.21, -2.88, 17.31], [-9.64, -5.74, 17.73], [-1.07, -0.6, 18.54], [-11.78, -7.6, 19.33], [-9.64, -3.29, 19.34], [-3.21, -4.92, 20.14], [-3.21, -1.43, 20.95], [-9.64, -7.2, 21.37], [-9.64, -3.71, 22.17], [-3.21, -5.33, 22.97], [-1.07, -1.02, 22.98], [-11.78, -8.02, 23.77], [-3.21, -2.88, 24.58], [-9.64, -5.74, 25.0], [-1.07, -0.6, 25.81], [-11.79, -7.68, 26.54], [-9.62, -3.21, 26.75], [-3.16, -4.95, 27.3], [-3.24, -1.48, 28.1], [-9.6, -7.2, 28.72], [-9.72, -3.77, 29.66], [-3.26, -5.67, 29.94], [-9.35, -1.79, 31.58], [-11.94, -8.33, 31.57], [-9.73, -5.9, 31.92], [-0.86, -0.85, 49.46], [-5.24, -7.85, 49.45], [-12.44, -8.54, 48.93], [-6.51, -8.77, 48.92], [-8.49, -1.44, 48.16], [-4.4, -7.14, 48.1], [-6.18, -7.22, 48.15], [-6.28, -2.17, 48.43], [-1.63, -1.43, 48.09], [-5.0, -1.73, 48.04], [-7.56, -2.64, 48.06], [-6.66, -8.7, 47.2], [-12.3, -8.59, 47.2], [-5.13, -0.88, 46.77], [-7.4, -3.47, 46.77], [-5.27, -7.77, 46.69], [-0.84, -0.89, 46.67], [-5.89, -4.27, 46.21], [-10.92, -8.71, 46.21], [-6.4, -5.69, 45.32], [-6.54, -2.86, 45.32], [-8.28, -2.97, 45.33], [-2.0, -2.21, 45.25], [-5.94, -1.42, 45.31], [-9.25, -1.71, 45.31], [-5.49, -6.97, 45.32], [-10.93, -8.72, 44.42], [-5.88, -4.27, 44.41], [-0.83, -0.88, 43.95], [-5.27, -7.77, 43.94], [-7.42, -3.46, 43.89], [-5.12, -0.88, 43.88], [-12.31, -8.58, 43.42], [-6.64, -8.72, 43.41], [-8.53, -1.37, 42.51], [-4.41, -7.17, 42.51], [-6.15, -7.28, 42.51], [-6.3, -2.23, 42.51], [-1.64, -1.43, 42.51], [-4.98, -1.71, 42.51], [-7.65, -2.66, 42.51], [-6.64, -8.72, 41.61], [-12.31, -8.58, 41.6], [-5.12, -0.88, 41.14], [-7.42, -3.46, 41.13], [-5.27, -7.77, 41.08], [-0.83, -0.88, 41.07], [-5.88, -4.27, 40.61], [-10.93, -8.72, 40.6], [-6.39, -5.69, 39.7], [-6.55, -2.85, 39.7], [-8.29, -2.97, 39.7], [-2.02, -2.23, 39.7], [-5.92, -1.43, 39.7], [-9.27, -1.71, 39.7], [-5.5, -6.98, 39.7], [-10.93, -8.72, 38.8], [-5.88, -4.27, 38.79], [-0.83, -0.88, 38.33], [-5.27, -7.77, 38.32], [-7.42, -3.46, 38.28], [-5.12, -0.88, 38.26], [-12.31, -8.58, 37.8], [-6.64, -8.72, 37.79], [-8.55, -1.38, 36.89], [-4.39, -7.17, 36.9], [-6.13, -7.29, 36.88], [-6.32, -2.23, 36.91], [-1.66, -1.4, 36.88], [-4.99, -1.73, 36.89], [-7.66, -2.67, 36.87], [-6.61, -8.71, 35.97], [-12.31, -8.61, 36.01], [-5.12, -0.9, 35.52], [-7.46, -3.45, 35.48], [-5.19, -7.77, 35.42], [-0.82, -0.89, 35.4], [-5.89, -4.21, 35.02], [-10.96, -8.75, 35.02], [-6.26, -5.7, 34.19], [-6.6, -2.84, 33.99], [-8.37, -3.03, 33.98], [-2.06, -2.24, 33.94], [-6.0, -1.37, 34.01], [-9.28, -1.73, 34.03], [-5.2, -6.86, 34.15], [-10.9, -8.62, 33.19], [-5.96, -4.26, 33.22], [-7.43, -3.6, 32.54], [-5.18, -0.8, 32.63], [-3.0, -5.16, 49.46], [-3.1, -3.54, 49.45], [-10.3, -4.23, 48.93], [-4.37, -4.46, 48.92], [-10.63, -5.75, 48.16], [-2.26, -2.83, 48.1], [-4.04, -2.91, 48.15], [-8.43, -6.48, 48.43], [-3.77, -5.74, 48.09], [-7.14, -6.04, 48.04], [-9.71, -6.95, 48.06], [-4.51, -4.39, 47.2], [-10.16, -4.28, 47.2], [-7.27, -5.19, 46.77], [-9.54, -7.78, 46.77], [-3.13, -3.46, 46.69], [-2.98, -5.2, 46.67], [-8.03, -8.59, 46.21], [-8.77, -4.4, 46.21], [-4.26, -1.38, 45.32], [-8.68, -7.17, 45.32], [-10.42, -7.29, 45.33], [-4.15, -6.52, 45.25], [-8.08, -5.73, 45.31], [-11.39, -6.02, 45.31], [-3.35, -2.66, 45.32], [-8.78, -4.41, 44.42], [-8.02, -8.58, 44.41], [-2.98, -5.2, 43.95], [-3.13, -3.46, 43.94], [-9.56, -7.77, 43.89], [-7.26, -5.2, 43.88], [-10.16, -4.27, 43.42], [-4.5, -4.41, 43.41], [-10.67, -5.69, 42.51], [-2.26, -2.85, 42.51], [-4.01, -2.97, 42.51], [-8.45, -6.54, 42.51], [-3.78, -5.74, 42.51], [-7.13, -6.02, 42.51], [-9.79, -6.98, 42.51], [-4.5, -4.41, 41.61], [-10.16, -4.27, 41.6], [-7.26, -5.2, 41.14], [-9.56, -7.77, 41.13], [-3.13, -3.46, 41.08], [-2.98, -5.2, 41.07], [-8.02, -8.58, 40.61], [-8.79, -4.41, 40.6], [-4.25, -1.37, 39.7], [-8.69, -7.17, 39.7], [-10.44, -7.28, 39.7], [-4.16, -6.54, 39.7], [-8.07, -5.74, 39.7], [-11.41, -6.02, 39.7], [-3.36, -2.66, 39.7], [-8.78, -4.41, 38.8], [-8.02, -8.58, 38.79], [-2.98, -5.2, 38.33], [-3.13, -3.46, 38.32], [-9.56, -7.77, 38.28], [-7.26, -5.2, 38.26], [-10.16, -4.27, 37.8], [-4.5, -4.41, 37.79], [-10.69, -5.68, 36.9], [-2.25, -2.86, 36.88], [-3.99, -2.97, 36.9], [-8.44, -6.53, 36.94], [-3.81, -5.72, 36.92], [-7.11, -6.03, 36.91], [-9.78, -6.97, 36.92], [-4.51, -4.37, 36.01], [-10.19, -4.29, 35.98], [-7.24, -5.17, 35.57], [-9.56, -7.82, 35.59], [-3.14, -3.45, 35.44], [-3.03, -5.18, 35.48], [-8.01, -8.6, 35.01], [-8.81, -4.45, 34.99], [-4.27, -1.37, 34.01], [-8.67, -7.18, 34.24], [-10.53, -7.29, 34.25], [-4.13, -6.17, 33.38], [-7.99, -5.79, 34.22], [-11.54, -6.14, 34.29], [-3.38, -2.61, 34.12], [-8.69, -4.69, 33.21], [-8.11, -8.47, 33.18], [-9.56, -7.58, 32.86], [-7.18, -5.36, 32.77]], "largest_force_eV_per_A": 0.071}, "notes_on_the_results": {"warnings": ["Alone, the slab of B₄C has states deep in its gap, as a face that isn't fully reconstructed does. Its bare levels, the dipole and the work may therefore be far from a real surface's, and so may the line-up where the crystals hardly bond.", "The joined cell has next to no gap in r²SCAN, so the offsets depend on how the states there are filled.", "The joined cell has rearranged, moving an atom of Th in ThS₂ by 1.6 Å, and another search could end elsewhere.", "The crystals have begun to react or mix, and the values include that. These atoms have lost at least half of their shortest bonds to their own crystal, and are bonded to the other: 1 Th of ThS₂ (from S to C).", "Alone, the slab of B₄C has rearranged, moving an atom of B by 1.9 Å. Its bare levels are that slab's, and the work is measured against it.", "The joined cell is the search's own, and wasn't started again from the lower bare film, so it may not be the lowest. A lower one would have a higher work, and could have another line-up and dipole.", "The comparison with measurements had each search's own bare slabs and joined cell, so it doesn't test a work that is found this way."], "why_null": "Values of other_endings that aren't known to be sound are left out."}, "run_times": ["structure search with the learned potential PET-MAD and D3 (264 atoms): 1,028 s on 16 vCPUs (AMD EPYC).", "r²SCAN+rVV10 potentials and edges of a bulk crystal in our DFT code, 2 runs (12 to 15 atoms): 5 to 7 s each on 16 vCPUs (AMD EPYC).", "HSE06 band edges of a bulk crystal in our DFT code, 2 runs (12 to 15 atoms): 6 to 9 s each on 16 vCPUs (AMD EPYC).", "r²SCAN+rVV10 relaxation of a slab in our DFT code, 6 runs (84 to 264 atoms): 126 to 3,765 s each on 16 vCPUs (Intel Xeon).", "r²SCAN+rVV10 single point of a slab in our DFT code, 5 runs (84 to 264 atoms): 106 to 664 s each on 16 vCPUs (Intel Xeon).", "r²SCAN+rVV10 relaxation of the film that starts from the table's slab in our DFT code (180 atoms): 118 s on 16 vCPUs (Intel Xeon).", "r²SCAN+rVV10 single point of the film that starts from the table's slab in our DFT code (180 atoms): 228 s on 16 vCPUs (Intel Xeon).", "HSE06 band edges of ThS₂, at listed points and over the zone, in our DFT code (12 atoms): 12 s on 16 vCPUs (AMD EPYC).", "HSE06 band edges of B₄C, at listed points and over the zone, in our DFT code (15 atoms): 14 s on 16 vCPUs (AMD EPYC)."]}